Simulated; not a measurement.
{"series": "Adsorption of the compounds MF6 on bare β-Si₃N₄(0001)", "what_changes": "the central atom M", "about": "These values are gathered from the members' own records, and the series may have further members that aren't given here. A pair of members is compared in the methods that have both. The methods disagree on it if two put it in opposite orders, each by more than any stated margin, and it's otherwise too close to tell if one is within that margin. Signs are counted likewise. A percentage is null where the mean size is within the margin. Agreement between methods doesn't show that they're right.", "quantities": [{"quantity": "adsorption energy, in eV", "methods_and_checks": ["Plane-wave PAW DFT, with one adsorbate in a periodic slab's cell. A learned potential proposed the poses, r²SCAN+rVV10 relaxed the best, and the other functionals took its lowest structure, which they relaxed again on metals and left as it was elsewhere, so another form may be lower in them. Each value is for the lowest structure found in which the adsorbate stays whole, counted from the clean slab and the free adsorbate, and is negative for binding. A member that reacted in every start, or in effect in its lowest structure, is missing. Reactions weren't searched for and no barrier was calculated, so a member with no remark on a lower product may be only metastable too. Members can also differ in their cell, as each one's coverage shows, and unlike surfaces in their slab's thickness and in how fully they're ended."], "members": [{"member": "SF6", "note": "0.7 per nm²; F bonded to the surface's Si at 1.92 Å; counted from a metastable form of the clean slab; the search also met a lower product of a reaction, at -13.29 eV in r²SCAN+rVV10; its class is unchecked against measurements", "r²SCAN+rVV10": -0.45, "rev-vdW-DF2": -0.27, "RPBE-D3": -0.15, "HSE06-D3": -0.35, "ωB97M-V": -0.45}, {"member": "MoF6", "note": "0.7 per nm²; F bonded to the surface's Si at 1.64 Å, with 1 Mo–F bond much stretched; counted from a metastable form of the clean slab; the search also met a lower product of a reaction, at -7.36 eV in r²SCAN+rVV10; its class is unchecked against measurements; its own record has a doubt", "r²SCAN+rVV10": -1.8, "rev-vdW-DF2": -1.5, "RPBE-D3": -1.51, "HSE06-D3": -1.72}, {"member": "WF6", "note": "0.7 per nm²; F bonded to the surface's Si at 1.71 Å; counted from a metastable form of the clean slab; the search also met a lower product of a reaction, at -6.56 eV in r²SCAN+rVV10; its class is unchecked against measurements; its own record has a doubt", "r²SCAN+rVV10": -1.11, "rev-vdW-DF2": -0.9, "RPBE-D3": -0.86, "HSE06-D3": -0.93}], "agreement": {"margin": 0.05, "all methods": {"on_each_member's_sign": {"agree": 3, "disagree": 0}, "on_each_pair's_order": {"agree": 3, "disagree": 0}}, "rev-vdW-DF2 against r²SCAN+rVV10": {"on_each_member's_sign": {"agree": 3, "disagree": 0}, "on_each_pair's_order": {"agree": 3, "disagree": 0}, "mean_difference": 0.23, "mean_absolute_difference_as_percent_of_the_mean_size": 20.5, "mean_absolute_difference_in_changes_between_members_as_percent_of_their_mean_size": 8.9}, "RPBE-D3 against r²SCAN+rVV10": {"on_each_member's_sign": {"agree": 3, "disagree": 0}, "on_each_pair's_order": {"agree": 3, "disagree": 0}, "mean_difference": 0.28, "mean_absolute_difference_as_percent_of_the_mean_size": 25.0, "mean_absolute_difference_in_changes_between_members_as_percent_of_their_mean_size": 3.7}, "HSE06-D3 against r²SCAN+rVV10": {"on_each_member's_sign": {"agree": 3, "disagree": 0}, "on_each_pair's_order": {"agree": 3, "disagree": 0}, "mean_difference": 0.12, "mean_absolute_difference_as_percent_of_the_mean_size": 10.7, "mean_absolute_difference_in_changes_between_members_as_percent_of_their_mean_size": 7.4}}}]}